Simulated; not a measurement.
{"subject": "Segregation of B to the Σ3 (112)[1-10] symmetric tilt boundary of Cu (fcc)", "series": ["Guests at the Σ3 (112)[1-10] symmetric tilt boundary of Cu (fcc), in which the guest changes", "B at the grain boundaries of Cu (fcc), in which the boundary changes", "B at the Σ3 (112)[1-10] symmetric tilt boundary of fcc metals, in which the host changes"], "method": "Plane-wave PAW r²SCAN, at a cutoff of 450 eV, with no spin–orbit coupling, zero-point energy or entropy. The periodic cell has 232 sites and one guest for every 0.63 nm² of the boundary, 8.0 Å from its images. Its size is fixed, and its second boundary, whose atoms are held, is 21.3 Å away. The learned potential PET-MAD proposed forms at the boundary from 68 starts. r²SCAN relaxed 6 of those forms, mostly the likeliest to be lowest. The perfect crystal, in a cell of 108 sites, was searched likewise. The starts had the guest both on sites and in holes, and an atom that it replaces goes to the perfect crystal. A guest beside a vacancy wasn't tried, and a large one may lie lower there. Relaxations ran to 0.015 eV/Å, looser than the program's default, on 6 k-points with a Gaussian smearing of 0.25 eV. Each energy is a single point on 21 k-points, at a smearing of 0.15 eV, with a search for lower electronic states, extrapolated to no smearing. In those the program solves a few k-points and interpolates to the rest, which isn't its default, and the search's trials take a coarser mesh. The other cells' meshes are about as dense. The other methods are such single points on r²SCAN's lowest structures, scaled to their own volume of Cu: PBEsol (360 eV, lengths × 0.9964) and RPBE (360 eV, lengths × 1.0269). Neighbours are an element's atoms up to 1.25 times as far as its nearest. A segregation energy is a form's energy less that of the guest's lowest form in the perfect crystal, so a negative one means that the boundary binds it. Whether the guest would dissolve or precipitate isn't tested.", "known_errors": "In our tests on 14 cases in metals, twice the area moved the lowest segregation energy by 0.04 eV on average (6% of the mean size, and at most 0.20 eV), and the change in the work of separation by 0.05 eV on average (5% of the mean size, and at most 0.39 eV). Harder searches on other potentials found a form over 0.05 eV lower, in the bulk or at the boundary, in none of 40 random cases, and on the faces in 1 of 40.", "lab_check": "This sort missed its lab check, of segregation energies in metals. Differences between guests' enthalpies in one metal were off by 0.43 eV, or 139% of their measured size. The median of three of our higher-energy boundaries stood for a polycrystal. Ours is the lowest site's energy at 0 K, while a measurement is made hot, and averages over many sites.", "clean_boundary": {"method": "r²SCAN", "crystal": "fcc", "sigma": 3, "disorientation_deg": 60.0, "energy_J_m2": 0.657, "excess_volume_A": 0.1, "work_of_separation_J_m2": 2.94, "roomiest_hole_radius_A": 1.91, "roomiest_hole_radius_in_the_bulk_A": 1.79, "repeat_in_coincidence_cells": 1, "found_by": "A search of 1,000 trials on interatomic potentials, ranked by the learned PET-MAD, varied the grains' slide, the boundary's number of atoms and its repeat, at the crystal's composition. r²SCAN relaxed the lowest candidates, and this is the lowest of those that ended soundly, or the simplest that ties with it."}, "in_the_perfect_crystal": [{"form": "interstitial", "r²SCAN": {"nearest_site_of_the_clean_cell_A": 1.79, "guest_to_neighbours_A": {"Cu": [1.94, 1.94, 1.94, 1.94, 1.94, 1.94]}, "guest_Voronoi_volume_A3": 7.3, "largest_move_of_the_host_A": 0.15, "guest_Bader_charge_e": -0.25}}, {"form": "in place of Cu", "r²SCAN": {"site_without_the_guest": {"neighbours": "12 Cu at a mean 2.53 Å", "Voronoi_volume_A3": 11.4}, "guest_to_neighbours_A": {"Cu": [2.45, 2.45, 2.45, 2.46, 2.46, 2.46, 2.47, 2.47, 2.47, 2.47, 2.47, 2.48]}, "guest_Voronoi_volume_A3": 10.6, "largest_move_of_the_host_A": 0.07, "guest_Bader_charge_e": -0.37, "above_the_lowest_eV": 0.14}}], "at_the_boundary": [{"form": "interstitial, 1.1 Å from the plane", "such_places_per_nm2": 6.39, "r²SCAN": {"nearest_site_of_the_clean_cell_A": 1.82, "guest_to_neighbours_A": {"Cu": [2.03, 2.03, 2.04, 2.04, 2.07, 2.07, 2.12]}, "guest_Voronoi_volume_A3": 7.6, "largest_move_of_the_host_A": 0.35, "guest_Bader_charge_e": -0.32, "segregation_energy_eV": -1.09}}, {"form": "in place of Cu, 0.9 Å from the plane (the tightest site)", "such_places_per_nm2": 6.39, "r²SCAN": {"site_without_the_guest": {"neighbours": "12 Cu at a mean 2.51 Å", "Voronoi_volume_A3": 11.0}, "guest_to_neighbours_A": {"Cu": [2.27, 2.27, 2.28, 2.29, 2.32, 2.32, 2.36, 2.37, 2.39, 2.58, 2.59]}, "guest_Voronoi_volume_A3": 9.6, "largest_move_of_the_host_A": 0.31, "guest_Bader_charge_e": -0.37, "segregation_energy_eV": -0.6}}, {"form": "in place of Cu, 3.0 Å from the plane", "such_places_per_nm2": 6.39, "r²SCAN": {"site_without_the_guest": {"neighbours": "11 Cu at a mean 2.47 Å", "Voronoi_volume_A3": 11.0}, "guest_to_neighbours_A": {"Cu": [2.27, 2.28, 2.29, 2.3, 2.34, 2.35, 2.35, 2.37, 2.39, 2.56, 2.58]}, "guest_Voronoi_volume_A3": 9.6, "largest_move_of_the_host_A": 0.21, "guest_Bader_charge_e": -0.37, "segregation_energy_eV": -0.54}}, {"form": "interstitial, 2.0 Å from the plane", "such_places_per_nm2": 12.77, "r²SCAN": {"nearest_site_of_the_clean_cell_A": 1.36, "guest_to_neighbours_A": {"Cu": [1.93, 1.96, 2.06, 2.06, 2.15, 2.27, 2.39]}, "guest_Voronoi_volume_A3": 8.3, "largest_move_of_the_host_A": 0.57, "guest_Bader_charge_e": -0.27, "segregation_energy_eV": -0.5}}], "lowest_form": {"segregation_energy_eV": {"r²SCAN": -1.09, "PBEsol": -1.11, "RPBE": -0.88}, "agreement": "The methods agree on the sign. In r²SCAN, PBEsol and RPBE the boundary binds the guest. They span 0.23 eV, or 21% of the largest."}, "cohesion": {"method": "The cell is parted at the weakest cut that was found for the clean boundary (others may be as weak) by 13 Å of vacuum, with a dipole correction, and relaxed. The change in the work of separation is the guest's energy on the faces less that in its lowest form at the boundary (Rice and Wang's measure), so a positive one strengthens it and a negative one embrittles it. This is ideal brittle parting, with no plasticity, and it matters only as far as the guest gathers there. r²SCAN relaxed 3 of the potential's forms on the faces.", "lab_check": "This sort passed its lab check, of the sign of a guest's effect on cohesion in metals. Most of those measurements are loose, and the size of the change is unchecked.", "with_the_guest_in_its_lowest_form_on_or_just_under_either_face": {"form": "added, in the outermost plane of a face", "r²SCAN": {"guest_to_neighbours_A": {"Cu": [1.97, 1.97, 2.04, 2.04, 2.3]}, "largest_move_of_the_host_A": 0.34, "guest_Bader_charge_e": -0.24, "change_in_work_function_eV": 0.15, "segregation_energy_eV": -0.8}, "change_in_work_of_separation_eV_per_guest": {"r²SCAN": 0.29, "PBEsol": 0.34, "RPBE": 0.38}, "at_this_coverage": {"r²SCAN": {"J_m2": 0.07, "percent_of_the_clean_work": 2.5}}, "agreement": "The methods agree on the sign. In r²SCAN, PBEsol and RPBE it raises the work of separation of the boundary. They span 0.09 eV, or 24% of the largest."}, "with_the_guest_left_where_that_cut_finds_it": "the same form"}, "structure": {"about": "The lowest form at the boundary, relaxed in r²SCAN, in Å, from the guest outwards. The boundary is normal to z.", "cell": [[5.057, 6.193, 0.0], [-5.057, 6.193, 0.0], [0.0, 0.0, 42.538]], "atoms": "B 0.00 0.00 0.00; Cu -1.34 -0.51 -1.43; Cu 1.34 -0.51 -1.43; Cu -1.32 -1.14 1.07; Cu 1.32 -1.13 1.07; Cu -1.31 1.60 0.02; Cu 1.31 1.60 0.02; Cu 0.00 0.83 1.95; Cu 0.00 -2.50 -0.58; Cu 0.00 1.56 -2.10; Cu -2.55 0.84 1.97; Cu 2.55 0.84 1.97; Cu 0.00 -1.31 3.24; Cu 0.00 -0.49 -3.59; Cu -2.54 -2.55 -0.58; Cu 2.55 -2.55 -0.58; Cu -2.55 1.59 -2.14; Cu 2.56 1.59 -2.13; Cu 0.00 3.65 -0.55; Cu -1.27 2.95 2.24; Cu 1.27 2.95 2.24; Cu -1.26 -2.55 -2.83; Cu 1.27 -2.55 -2.83; Cu -3.81 -1.06 1.01; Cu 3.81 -1.06 1.01; Cu -3.81 -0.48 -1.38; Cu 3.82 -0.48 -1.38; Cu -1.26 -3.27 2.31; Cu 1.27 -3.27 2.31; Cu -1.26 0.75 4.04; Cu 1.27 0.75 4.04; Cu -2.54 -1.30 3.24; Cu 2.54 -1.30 3.24; Cu -2.54 -0.49 -3.59; Cu 2.55 -0.49 -3.59; Cu -1.26 1.58 -4.29; Cu 1.27 1.58 -4.29; Cu -1.25 3.64 -2.79; Cu 1.26 3.64 -2.79; Cu 1.25 -4.60 0.03; Cu -1.25 -4.60 0.03; Cu 0.00 -4.59 -2.12; Cu 0.00 2.82 4.54; Cu -3.79 0.75 4.05; Cu 3.80 0.75 4.05; Cu 0.01 -2.55 -5.02; Cu 0.00 -5.35 1.97; Cu 0.00 -3.38 4.60; Cu -1.26 -1.34 5.41; Cu 1.27 -1.34 5.41; Cu 0.00 4.90 3.22; Cu -1.26 -0.49 -5.76; Cu 1.27 -0.49 -5.76; Cu -2.52 2.81 4.58; Cu 2.53 2.81 4.58; Cu -2.53 -2.55 -5.01; Cu 2.54 -2.55 -5.01; Cu 0.01 3.64 -4.99; Cu 0.01 0.72 6.16; Cu -1.26 -4.61 -4.31; Cu 1.27 -4.61 -4.31; Cu 0.01 1.58 -6.47; Cu -2.52 0.72 6.17; Cu 2.53 0.72 6.17; Cu 0.01 5.72 -3.58; Cu -3.80 -1.35 5.41; Cu 3.80 -1.35 5.41; Cu -3.79 -0.49 -5.77; Cu 3.80 -0.49 -5.77; Cu -2.52 1.57 -6.47; Cu 2.53 1.57 -6.47; Cu -1.25 2.78 6.81; Cu 1.27 2.78 6.81; Cu 0.01 -1.36 7.59; Cu -1.26 -3.41 6.82; Cu 1.27 -3.41 6.82; Cu -1.26 -2.56 -7.20; Cu 1.28 -2.56 -7.20; Cu 0.01 -0.49 -7.94; Cu 0.01 -4.62 -6.49; Cu -2.52 -1.37 7.59; Cu 2.54 -1.36 7.59; Cu -1.25 3.64 -7.19; Cu 1.27 3.64 -7.20; Cu 0.01 -5.47 6.17; Cu -2.52 -0.49 -7.95; Cu 2.54 -0.49 -7.95; Cu -1.26 0.70 8.32; Cu 1.27 0.70 8.32; Cu -1.25 1.57 -8.65; Cu 1.27 1.57 -8.65; Cu 0.01 4.83 7.59; Cu -3.79 0.70 8.33; Cu 3.80 0.70 8.33; Cu 0.01 2.76 9.02; Cu 0.01 -3.44 9.02; Cu 0.01 -2.56 -9.38; Cu -2.52 2.76 9.02; Cu 2.53 2.76 9.02; Cu 0.01 5.70 -7.95; Cu -1.26 -4.62 -8.66; Cu 1.28 -4.62 -8.66; Cu -1.26 -1.38 9.77; Cu 1.27 -1.38 9.77; Cu -2.52 -2.56 -9.38; Cu 2.54 -2.56 -9.38; Cu 0.01 3.63 -9.38; Cu -1.25 -0.50 -10.14; Cu 1.28 -0.50 -10.14; Cu 0.01 0.68 10.49; Cu -3.78 -1.38 9.77; Cu 3.80 -1.38 9.77; Cu -2.52 0.68 10.50; Cu 2.54 0.68 10.50; Cu -3.78 -0.50 -10.14; Cu 3.80 -0.50 -10.14; Cu 0.01 1.56 -10.83; Cu -2.51 1.56 -10.83; Cu 2.54 1.56 -10.83; Cu -1.25 2.74 11.21; Cu 1.27 2.74 11.21; Cu 0.01 -4.63 -10.83; Cu -1.26 -3.45 11.21; Cu 1.28 -3.45 11.21; Cu 0.01 -5.51 10.50; Cu -1.25 -2.56 -11.57; Cu 1.28 -2.56 -11.57; Cu 0.01 -1.40 11.95; Cu -1.25 3.63 -11.57; Cu 1.28 3.63 -11.57; Cu -2.52 -1.40 11.95; Cu 2.54 -1.40 11.95; Cu 0.01 -0.51 -12.34; Cu -2.51 -0.51 -12.35; Cu 2.54 -0.51 -12.35; Cu -1.25 0.66 12.67; Cu 1.27 0.66 12.67; Cu 0.01 4.80 11.95; Cu -1.25 1.55 -12.99; Cu 1.28 1.55 -12.99; Cu -3.78 0.66 12.68; Cu 3.80 0.66 12.68; Cu 0.01 5.69 -12.35; Cu -3.78 1.55 -12.99; Cu 0.01 2.72 13.39; Cu 0.01 -3.47 13.39; Cu -1.25 -4.64 -12.99; Cu -2.52 2.72 13.39; Cu 2.54 2.72 13.39; Cu 0.02 -2.57 -13.75; Cu -2.51 -2.57 -13.75; Cu 2.55 -2.57 -13.75; Cu 0.02 3.63 -13.75; Cu -1.25 -1.41 14.14; Cu 1.28 -1.41 14.14; Cu -1.25 -0.53 -14.59; Cu 1.28 -0.53 -14.59; Cu -3.78 -1.41 14.14; Cu 3.80 -1.41 14.14; Cu 0.01 0.65 14.85; Cu -3.78 -0.53 -14.59; Cu -2.52 0.64 14.85; Cu 2.54 0.65 14.85; Cu 3.81 -0.53 -14.59; Cu 0.02 1.53 -15.11; Cu -2.51 1.53 -15.11; Cu 2.55 1.53 -15.11; Cu 0.02 -4.66 -15.11; Cu -1.25 2.71 15.57; Cu 1.28 2.71 15.57; Cu 0.01 -5.55 14.85; Cu -1.25 -3.49 15.57; Cu 1.28 -3.49 15.57; Cu -1.25 -2.61 -15.93; Cu 1.28 -2.61 -15.93; Cu -1.25 3.59 -15.93; Cu 1.28 3.59 -15.93; Cu 0.01 -1.43 16.34; Cu -2.51 -1.43 16.34; Cu 2.54 -1.43 16.34; Cu 0.02 -0.64 -16.90; Cu 0.01 4.76 16.34; Cu -1.25 0.62 17.03; Cu 1.28 0.62 17.03; Cu -2.51 -0.64 -16.90; Cu 2.55 -0.64 -16.90; Cu -1.25 1.44 -17.18; Cu 1.28 1.44 -17.18; Cu -3.78 0.62 17.03; Cu 3.81 0.62 17.03; Cu -3.77 1.44 -17.18; Cu 3.81 1.44 -17.18; Cu 0.02 5.55 -16.90; Cu 0.02 2.69 17.73; Cu 0.02 -3.50 17.73; Cu -2.51 2.69 17.73; Cu 2.54 2.69 17.73; Cu 0.02 -2.81 -18.11; Cu 0.02 3.39 -18.11; Cu -2.51 -2.80 -18.11; Cu 2.55 -2.81 -18.11; Cu -1.25 -1.45 18.56; Cu 1.28 -1.45 18.56; Cu -3.78 -1.45 18.56; Cu 3.81 -1.45 18.56; Cu 0.02 0.60 19.18; Cu 0.02 1.12 -19.21; Cu -1.25 -0.98 -19.26; Cu 1.28 -0.98 -19.26; Cu -2.51 0.60 19.18; Cu 2.54 0.60 19.18; Cu -2.51 1.12 -19.21; Cu 2.54 1.12 -19.21; Cu -3.78 -0.98 -19.26; Cu 3.81 -0.98 -19.26; Cu 0.02 -5.07 -19.21; Cu 0.02 -5.59 19.18; Cu -1.25 2.67 19.89; Cu 1.28 2.67 19.89; Cu -1.25 -3.52 19.89; Cu 1.28 -3.52 19.89; Cu -1.25 2.99 -20.27; Cu 1.28 2.99 -20.27; Cu -1.25 -3.21 -20.27; Cu 1.28 -3.21 -20.27; Cu 0.02 -1.50 20.85; Cu -2.51 -1.50 20.85; Cu 2.55 -1.50 20.85; Cu -1.25 0.63 -21.24; Cu 1.28 0.63 -21.24; Cu 0.02 4.69 20.85; Cu -3.78 0.63 -21.24; Cu 3.81 0.63 -21.24"}, "run_times": ["relaxations with the learned potential PET-MAD, which propose the guest's sites, 4 runs (108 to 232 atoms): 211 to 1,989 s each on 16 vCPUs (AMD EPYC, Intel Xeon).", "r²SCAN relaxation, 5 runs (108 to 109 atoms): 95 to 264 s each on 8 vCPUs (AMD EPYC).", "r²SCAN single point, with a search for lower electronic states, in the DFT code (108 atoms): 354 s on 16 vCPUs (AMD EPYC).", "r²SCAN single point, with a search for lower electronic states, in the DFT code, 3 runs (109 to 232 atoms): 45 to 165 s each on one H200.", "r²SCAN single point, with a search for lower electronic states, in the DFT code, 7 runs (108 to 233 atoms): 37 to 160 s each on one H100.", "PBEsol stresses of the perfect crystal, for its lattice, in the DFT code (1 atoms): 4 s on 16 vCPUs (AMD EPYC).", "PBEsol single point, with a search for lower electronic states, in the DFT code, 2 runs (108 to 109 atoms): 319 to 553 s each on 8 vCPUs (AMD EPYC).", "RPBE stresses of the perfect crystal, for its lattice, in the DFT code (1 atoms): 5 s on 16 vCPUs (AMD EPYC).", "RPBE single point, with a search for lower electronic states, in the DFT code, 2 runs (108 to 109 atoms): 466 to 573 s each on 8 vCPUs (AMD EPYC).", "r²SCAN relaxation, 9 runs (232 to 233 atoms): 333 to 2,208 s each on 16 vCPUs (AMD EPYC, Intel Xeon).", "r²SCAN relaxation, 7 runs (231 to 233 atoms): 20 to 34 s each on one H100.", "PBEsol single point, with a search for lower electronic states, in the DFT code, 3 runs (232 to 233 atoms): 53 to 60 s each on one H100.", "PBEsol single point, with a search for lower electronic states, in the DFT code (232 atoms): 39 s on one H200.", "RPBE single point, with a search for lower electronic states, in the DFT code, 2 runs (233 atoms): 46 to 59 s each on one H100.", "RPBE single point, with a search for lower electronic states, in the DFT code, 2 runs (232 atoms): 42 to 58 s each on one H200.", "r²SCAN relaxation (232 atoms): 22 s on one H200."]}